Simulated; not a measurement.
{"series": "Local modes of B_Ga–F_i in wurtzite GaN, by charge", "what_changes": "the charge", "about": "These values are gathered from the members' own records, and the series may have further members that aren't given here. A pair of members is compared in the methods that have both. The methods disagree on it if two put it in opposite orders, each by more than any stated margin, and it's otherwise too close to tell if one is within that margin. Signs are counted likewise. A percentage is null where the mean size is within the margin. Agreement between methods doesn't show that they're right.", "quantities": [{"quantity": "the harmonic wavenumber of the highest local vibrational mode of the defect's light atoms and their neighbours, in cm⁻¹", "methods_and_checks": ["Plane-wave PAW DFT in VASP, by finite displacements, in cells of 64 to 224 sites. Each method relaxes the defect itself, on one fixed lattice. A mode counts as local only outside the host's phonon bands, so a defect with none may still vibrate faster than one whose mode lies in a gap between them. Another method's value is for the mode that is highest in r²SCAN, though it may not be that method's own highest. It's r²SCAN's value times their ratio, which may be from a smaller cell or fewer k-points. A small v is a vacancy. For modes of heavier atoms, r²SCAN passed a check against 45 measured lines in semiconductors, with none in an oxide. It found no mode for one. Its harmonic values of the rest were 2.0% off on average and 9% at worst, and its changes between defects in one host were 8% off, with the right sign in 269 of the 270 that were over 3%. HSE06 was about 2% off, and PBEsol and RPBE 3 to 4% too low."], "members": [{"member": "-1", "note": "In r²SCAN it lies 56% above the host's phonon bands. The light atom with the largest share is B (65%), which is nearest to F at 1.37 Å and N at 1.62 Å.", "r²SCAN": 1161.0, "HSE06": 1187.0, "PBEsol": 1136.0, "RPBE": 1125.0}, {"member": "0", "note": "In r²SCAN it lies 46% above the host's phonon bands. The light atom with the largest share is B (67%), which is nearest to F at 1.38 Å and N at 1.62 Å.", "r²SCAN": 1087.0, "HSE06": 1123.0, "PBEsol": 1049.0, "RPBE": 1035.0}], "agreement": {"margin": 10.0, "all methods": {"on_each_member's_sign": {"agree": 2, "disagree": 0}, "on_each_pair's_order": {"agree": 1, "disagree": 0}}, "HSE06 against r²SCAN": {"on_each_member's_sign": {"agree": 2, "disagree": 0}, "on_each_pair's_order": {"agree": 1, "disagree": 0}, "mean_difference": 31.0, "mean_absolute_difference_as_percent_of_the_mean_size": 2.8, "mean_absolute_difference_in_changes_between_members_as_percent_of_their_mean_size": 13.5}, "PBEsol against r²SCAN": {"on_each_member's_sign": {"agree": 2, "disagree": 0}, "on_each_pair's_order": {"agree": 1, "disagree": 0}, "mean_difference": -31.5, "mean_absolute_difference_as_percent_of_the_mean_size": 2.8, "mean_absolute_difference_in_changes_between_members_as_percent_of_their_mean_size": 17.6}, "RPBE against r²SCAN": {"on_each_member's_sign": {"agree": 2, "disagree": 0}, "on_each_pair's_order": {"agree": 1, "disagree": 0}, "mean_difference": -44.0, "mean_absolute_difference_as_percent_of_the_mean_size": 3.9, "mean_absolute_difference_in_changes_between_members_as_percent_of_their_mean_size": 21.6}}}]}